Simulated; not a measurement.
{"material": "R-3m Bi₂Te₂Se(0001) on Fm-3m MgSe(100)", "family": "junctions of semiconductors and insulators", "design": {"substrate": "MgSe", "film": "Bi2Te2Se", "fit": 1}, "method": "One abrupt interface between two stoichiometric slabs in vacuum, at 0 K, with the film strained to the substrate. Indices are on the axes of each space group's standard setting. Each crystal was relaxed beforehand in r²SCAN+rVV10 in VASP. The learned potential PET-MAD ranked its faces and endings, and with D3 chose the arrangement, and but for magnetic metals and some other magnets set the film's thinning and inner displacements and each slab's far face, which DFT holds as they are. r²SCAN+rVV10 in our DFT code (PAW, 480 eV, dipole correction) relaxed up to 6 Å on each side of the interface, and the same atoms of each slab alone, for up to three pairs of endings. The values are those of the pair with the highest work of separation less the cost of its two cuts, which is the potential's less what the bare slabs gain in DFT. Band edges are those of the unstrained bulk crystals in HSE06, plus any spin–orbit shift, lined up by the atoms' potentials in each slab's middle, and followed to the interface along any field there. The spin–orbit shifts of Bi₂Te₂Se are HSE06's own, on that build. They're how far the whole zone's edges move, against the mean potential, when the coupling is turned on. The spin–orbit shifts of MgSe are from r²SCAN in VASP.", "check_against_measurements": {"summary": "The valence offsets were compared with published measurements on 103 pairs, whatever face was measured, and the conduction offsets on 40, many of them derived from measured gaps. They were 0.91 and 0.93 eV off (root mean square). Half of the valence offsets were within 0.38 eV, but 19 missed by over 1 eV, and the worst by 3.9 eV. Sorted afterwards, those with a face that is said to be made neutral by a partly filled plane, or with a warning of a field, did no better than predicting no change, and those with a gap of over 6 eV were about 1.2 eV off. The work and the dipole are unchecked. About a fifth of the library was added after this comparison: most of its magnets, ordered alloys and semimetals, every crystal of over 24 atoms, and those with Pr, Nd or a noble gas.", "properties": {"valence offset": {"bar": "missed, with a mean error in a change of 0.92 eV, against a bar of 0.35 and 1.76 for predicting no change", "least_change_taken_as_resolved": "0.95 eV"}, "conduction offset": {"bar": "missed, with a mean error in a change of 0.70 eV, against a bar of 0.35 and 1.42 for predicting no change", "least_change_taken_as_resolved": "0.95 eV"}}}, "known_limit": "Our DFT code often warns that a k-mesh, which is shifted off Γ, lacks the crystal's symmetry. For 107 bulk crystals with that warning, the HSE06 gaps were within 0.1 eV of VASP's. Its effect on the slabs is untested.", "warnings": ["Nothing tests how far the two crystals would react in time, or whether this interface could be grown. Other faces, endings or oxygen contents can give very different values."], "caution": "Some of these results are doubtful; see the notes after them.", "substrate": {"formula": "MgSe", "space_group": "Fm-3m", "lattice_lengths_A": [5.451, 5.451, 5.451], "face": "(100)", "cells_in_the_ending": 1, "outer_planes_before_relaxing": "MgSe, MgSe at 2.7 Å", "on_the_relaxed_bare_face": "each element's outermost atom lies at a depth of 0.0 Å for Se and 0.2 Å for Mg", "hse06_gap_eV": 2.54, "r2scan_rvv10_gap_without_spin_orbit_coupling_eV": 2.47, "spin_orbit_coupling_included": true, "bare_ionisation_energy_eV": 5.51, "bare_electron_affinity_eV": 2.97}, "film": {"formula": "Bi2Te2Se", "space_group": "R-3m", "lattice_lengths_A": [4.306, 4.306, 30.945], "face": "(0001)", "cells_in_the_ending": 1, "outer_planes_before_relaxing": "Te, Bi at 1.8 Å", "on_the_relaxed_bare_face": "each element's outermost atom lies at a depth of 0.0 Å for Te, 1.7 Å for Bi and 3.5 Å for Se", "note": "The lattice lengths are the unstrained crystal's, and the bare levels the strained film's.", "hse06_gap_eV": 0.24, "r2scan_rvv10_gap_without_spin_orbit_coupling_eV": 0.54, "spin_orbit_coupling_included": true, "bare_ionisation_energy_eV": 5.49, "bare_electron_affinity_eV": 5.25}, "fit": "7 cells of Bi₂Te₂Se(0001) on 8 of MgSe(100), with [10-10] along [011], in 118.9 Å² and 217 atoms; the film is strained by +3.4% and +2.3% in the plane and −2.6% along its normal", "values": {"valence_offset_eV": -0.16, "conduction_offset_eV": -2.46, "work_of_separation_J_per_m2": 0.32, "shortest_distance_across_A": 3.29, "interface_dipole_eV": -0.18, "alignment": "staggered (type II), with the lower conduction edge in Bi₂Te₂Se and the higher valence edge in MgSe"}, "standard_errors": {}, "definitions": {"valence_offset_eV": "The film's valence edge less the substrate's.", "conduction_offset_eV": "The film's conduction edge less the substrate's.", "work_of_separation_J_per_m2": "The energy to part the interface into two relaxed slabs, with the film still strained.", "shortest_distance_across_A": "The shortest distance between an atom of the substrate and one of the film.", "interface_dipole_eV": "How far joining raises the film's levels against the substrate's, from where a common vacuum level puts them."}, "search": ["the learned potential PET-MAD, with D3's dispersion, relaxed 32 placings, and has a work of separation of 0.38 J/m² for this one", "MgSe ends, before relaxing and in one cell of its face, in MgSe, MgSe at 2.7 Å", "Bi₂Te₂Se ends, before relaxing and in one cell of its face, in Te, Bi at 1.8 Å"], "other_endings": [], "bonding": "shortest distance across 3.29 Å (Te–Mg, the film's atom first); contacts within 1.17 times their covalent radii and 0.7 Å of both atoms' shortest: none", "structure": {"cell_A": [[-7.709, 0.0, 0.0], [-3.854, -15.418, 0.0], [0.0, 0.0, 60.48]], "symbols": "Mg Se Mg Se Mg Se Mg Se Mg Se Mg Se Mg Se Mg Se Mg Se Mg Se Mg Se Mg Se Mg Se Mg Se Mg Se Mg Se Mg Se Mg Se Mg Se Mg Se Mg Se Mg Se Mg Se Mg Se Mg Se Mg Se Mg Se Mg Se Mg Se Mg Se Mg Se Mg Se Mg Se Mg Se Mg Se Mg Se Mg Se Mg Se Mg Se Mg Se Mg Se Mg Se Mg Se Mg Se Mg Se Mg Se Mg Se Mg Se Mg Se Mg Se Mg Se Mg Se Mg Se Mg Se Mg Se Mg Se Te Bi Se Bi Te Te Bi Se Bi Te Te Bi Se Bi Te Te Bi Se Bi Te Te Bi Se Bi Te Te Bi Se Bi Te Te Bi Se Bi Te Te Bi Se Bi Te Te Bi Se Bi Te Te Bi Se Bi Te Te Bi Se Bi Te Te Bi Se Bi Te Te Bi Se Bi Te Te Bi Se Bi Te Te Bi Se Bi Te Te Bi Se Bi Te Te Bi Se Bi Te Te Bi Se Bi Te Te Bi Se Bi Te Te Bi Se Bi Te Te Bi Se Bi Te", "substrate_atoms": 112, "positions_from_the_learned_potential_A": [[-7.7, -7.71, 7.16], [-5.78, -9.64, 6.95], [-5.78, -9.64, 9.68], [-7.71, -7.71, 9.79], [-7.71, -7.71, 12.48], [-5.78, -9.64, 12.48], [-5.78, -9.64, 15.2], [-7.71, -7.71, 15.2], [-7.71, -7.71, 17.93], [-5.78, -9.64, 17.93], [-5.77, -9.63, 20.7], [-7.71, -7.71, 20.61], [-7.71, -11.55, 23.22], [-5.79, -9.63, 23.41], [-7.7, -3.86, 7.16], [-5.78, -5.79, 6.95], [-5.78, -5.78, 9.68], [-7.71, -3.86, 9.79], [-7.71, -3.85, 12.48], [-5.78, -5.78, 12.48], [-5.78, -5.78, 15.2], [-7.71, -3.85, 15.2], [-7.71, -3.85, 17.93], [-5.78, -5.78, 17.93], [-5.77, -5.77, 20.7], [-7.71, -3.85, 20.63], [-7.71, -7.71, 23.22], [-5.78, -5.78, 23.41], [-7.7, -0.0, 7.16], [-5.78, -1.93, 6.95], [-5.78, -1.93, 9.68], [-0.0, -0.0, 9.79], [-7.71, -0.0, 12.48], [-5.78, -1.93, 12.48], [-5.78, -1.93, 15.2], [-7.71, -0.0, 15.2], [-7.71, -0.0, 17.93], [-5.78, -1.93, 17.93], [-5.78, -1.92, 20.7], [-7.71, -0.0, 20.64], [-7.71, -3.86, 23.28], [-5.78, -1.92, 23.41], [-3.85, -7.71, 7.16], [-9.63, -9.64, 6.95], [-9.64, -9.64, 9.68], [-3.86, -7.71, 9.79], [-3.85, -7.71, 12.48], [-9.64, -9.64, 12.48], [-9.64, -9.64, 15.2], [-3.85, -7.71, 15.2], [-3.85, -7.71, 17.93], [-9.64, -9.64, 17.93], [-9.65, -9.63, 20.69], [-3.85, -7.71, 20.64], [-3.85, -11.56, 23.34], [-9.63, -9.63, 23.4], [-3.85, -3.86, 7.16], [-1.92, -5.79, 6.95], [-1.93, -5.78, 9.68], [-3.86, -3.86, 9.79], [-3.85, -3.85, 12.48], [-1.93, -5.78, 12.48], [-1.93, -5.78, 15.2], [-3.85, -3.85, 15.2], [-3.85, -3.85, 17.93], [-1.93, -5.78, 17.93], [-1.94, -5.78, 20.7], [-3.85, -3.85, 20.64], [-3.85, -7.7, 23.34], [-1.92, -5.79, 23.4], [-3.85, -0.0, 7.16], [-1.92, -1.93, 6.95], [-1.93, -1.93, 9.68], [-3.86, -0.0, 9.79], [-3.85, -0.0, 12.48], [-1.93, -1.93, 12.48], [-1.93, -1.93, 15.2], [-3.85, -0.0, 15.2], [-3.85, -0.0, 17.93], [-1.93, -1.93, 17.93], [-1.92, -1.92, 20.7], [-7.71, -15.41, 20.63], [-3.86, -3.83, 23.33], [-1.93, -1.93, 23.41], [-7.7, -11.57, 7.16], [-5.78, -13.5, 6.95], [-5.78, -13.49, 9.68], [-7.71, -11.57, 9.79], [-7.71, -11.56, 12.48], [-5.78, -13.49, 12.48], [-5.78, -13.49, 15.2], [-7.71, -11.56, 15.2], [-7.71, -11.56, 17.93], [-5.78, -13.49, 17.93], [-5.77, -13.49, 20.7], [-7.71, -11.56, 20.61], [-7.71, -15.4, 23.27], [-5.78, -13.48, 23.41], [-3.85, -11.57, 7.16], [-9.63, -13.5, 6.95], [-9.64, -13.49, 9.68], [-3.86, -11.57, 9.79], [-3.85, -11.56, 12.48], [-9.64, -13.49, 12.48], [-9.64, -13.49, 15.2], [-3.85, -11.56, 15.2], [-3.85, -11.56, 17.93], [-9.64, -13.49, 17.93], [-9.65, -13.49, 20.7], [-3.86, -11.56, 20.64], [-7.71, -0.0, 23.33], [-9.63, -13.48, 23.4], [-5.12, -5.21, 53.53], [-6.42, -7.41, 51.84], [-7.7, -5.2, 50.04], [-5.15, -9.61, 48.27], [-6.45, -7.41, 46.57], [-7.71, -5.21, 43.51], [-5.15, -9.61, 41.81], [-6.43, -7.41, 40.02], [-7.72, -5.21, 38.22], [-9.02, -7.41, 36.52], [-6.42, -7.41, 33.47], [-7.72, -5.21, 31.77], [-5.19, -5.19, 29.99], [-6.42, -7.41, 28.21], [-7.75, -5.14, 26.52], [-8.97, -7.41, 53.53], [-2.56, -9.61, 51.84], [-3.85, -7.41, 50.04], [-9.01, -11.81, 48.27], [-2.59, -9.61, 46.57], [-3.86, -7.41, 43.51], [-9.0, -11.82, 41.81], [-2.58, -9.61, 40.02], [-3.87, -7.41, 38.22], [-5.16, -9.61, 36.52], [-2.57, -9.62, 33.47], [-3.86, -7.41, 31.77], [-8.97, -7.42, 30.01], [-2.56, -9.61, 28.2], [-3.86, -7.43, 26.51], [-8.97, -11.81, 53.53], [-10.27, -14.02, 51.84], [-3.85, -11.81, 50.04], [-5.15, -0.8, 48.27], [-10.3, -14.02, 46.57], [-3.86, -11.82, 43.51], [-5.15, -0.8, 41.81], [-10.29, -14.02, 40.02], [-3.87, -11.81, 38.22], [-5.16, -14.02, 36.52], [-10.28, -14.02, 33.47], [-3.86, -11.82, 31.77], [-8.97, -11.81, 30.01], [-10.26, -14.03, 28.19], [-3.86, -11.79, 26.51], [-5.12, -9.61, 53.53], [-6.42, -11.81, 51.84], [-7.7, -9.61, 50.04], [-5.15, -14.02, 48.27], [-6.45, -11.81, 46.57], [-7.71, -9.62, 43.51], [-5.15, -14.02, 41.81], [-6.43, -11.82, 40.02], [-7.72, -9.61, 38.22], [-9.02, -11.81, 36.52], [-6.42, -11.82, 33.47], [-7.72, -9.61, 31.77], [-5.22, -9.61, 29.98], [-6.42, -11.81, 28.21], [-7.75, -9.61, 26.55], [-5.12, -0.8, 53.53], [-6.42, -3.0, 51.84], [-7.7, -0.8, 50.04], [-5.15, -5.21, 48.27], [-6.45, -3.0, 46.57], [-7.71, -0.81, 43.51], [-5.15, -5.21, 41.81], [-6.43, -3.01, 40.02], [-7.72, -0.8, 38.22], [-1.31, -3.0, 36.52], [-6.42, -3.01, 33.47], [-7.72, -0.8, 31.77], [-5.15, -0.79, 30.0], [-6.41, -3.02, 28.2], [-7.73, -0.74, 26.51], [-5.12, -14.02, 53.53], [-2.56, -0.8, 51.84], [-7.7, -14.02, 50.04], [-1.3, -3.0, 48.27], [-2.59, -0.8, 46.57], [-7.71, -14.02, 43.51], [-1.3, -3.01, 41.81], [-2.58, -0.8, 40.02], [-7.72, -14.02, 38.22], [-5.16, -0.8, 36.52], [-2.57, -0.81, 33.47], [-7.72, -14.02, 31.77], [-5.19, -14.04, 29.98], [-2.56, -0.78, 28.2], [-7.75, -14.07, 26.53], [-1.27, -3.0, 53.53], [-2.56, -5.2, 51.84], [-3.85, -3.0, 50.04], [-9.01, -7.41, 48.27], [-2.59, -5.21, 46.57], [-3.86, -3.01, 43.51], [-9.0, -7.41, 41.81], [-2.58, -5.21, 40.02], [-3.87, -3.0, 38.22], [-5.16, -5.21, 36.52], [-2.57, -5.21, 33.47], [-3.86, -3.01, 31.77], [-1.3, -3.03, 30.0], [-2.55, -5.18, 28.19], [-3.88, -3.07, 26.51]], "relaxed_positions_A": [[-7.7, -7.71, 7.16], [-5.78, -9.64, 6.95], [-5.78, -9.64, 9.68], [-7.71, -7.71, 9.79], [-7.71, -7.71, 12.48], [-5.78, -9.64, 12.48], [-5.78, -9.64, 15.2], [-7.71, -7.71, 15.2], [-7.71, -7.71, 17.93], [-5.78, -9.64, 17.93], [-5.77, -9.63, 20.7], [-7.71, -7.71, 20.62], [-7.71, -11.56, 23.22], [-5.79, -9.63, 23.44], [-7.7, -3.86, 7.16], [-5.78, -5.79, 6.95], [-5.78, -5.78, 9.68], [-7.71, -3.86, 9.79], [-7.71, -3.85, 12.48], [-5.78, -5.78, 12.48], [-5.78, -5.78, 15.2], [-7.71, -3.85, 15.2], [-7.71, -3.85, 17.93], [-5.78, -5.78, 17.93], [-5.78, -5.78, 20.71], [-7.71, -3.85, 20.63], [-7.71, -7.71, 23.23], [-5.79, -5.78, 23.45], [-7.7, -0.0, 7.16], [-5.78, -1.93, 6.95], [-5.78, -1.93, 9.68], [-0.0, -0.0, 9.79], [-7.71, 0.0, 12.48], [-5.78, -1.93, 12.48], [-5.78, -1.93, 15.2], [-7.71, 0.0, 15.2], [-7.71, 0.0, 17.93], [-5.78, -1.93, 17.93], [-5.78, -1.92, 20.71], [-7.71, 0.0, 20.64], [-7.71, -3.86, 23.26], [-5.78, -1.92, 23.44], [-3.85, -7.71, 7.16], [-9.63, -9.64, 6.95], [-9.64, -9.64, 9.68], [-3.86, -7.71, 9.79], [-3.85, -7.71, 12.48], [-9.64, -9.64, 12.48], [-9.64, -9.64, 15.2], [-3.85, -7.71, 15.2], [-3.85, -7.71, 17.93], [-9.64, -9.64, 17.93], [-9.65, -9.63, 20.7], [-3.86, -7.71, 20.64], [-3.86, -11.56, 23.31], [-9.64, -9.63, 23.43], [-3.85, -3.86, 7.16], [-1.92, -5.79, 6.95], [-1.93, -5.78, 9.68], [-3.86, -3.86, 9.79], [-3.85, -3.85, 12.48], [-1.93, -5.78, 12.48], [-1.93, -5.78, 15.2], [-3.85, -3.85, 15.2], [-3.85, -3.85, 17.93], [-1.93, -5.78, 17.93], [-1.94, -5.78, 20.7], [-3.86, -3.85, 20.64], [-3.86, -7.7, 23.31], [-1.93, -5.78, 23.43], [-3.85, -0.0, 7.16], [-1.92, -1.93, 6.95], [-1.93, -1.93, 9.68], [-3.86, -0.0, 9.79], [-3.85, 0.0, 12.48], [-1.93, -1.93, 12.48], [-1.93, -1.93, 15.2], [-3.85, 0.0, 15.2], [-3.85, 0.0, 17.93], [-1.93, -1.93, 17.93], [-1.93, -1.93, 20.71], [-7.71, -15.42, 20.63], [-3.86, -3.85, 23.29], [-1.93, -1.93, 23.44], [-7.7, -11.57, 7.16], [-5.78, -13.5, 6.95], [-5.78, -13.49, 9.68], [-7.71, -11.57, 9.79], [-7.71, -11.56, 12.48], [-5.78, -13.49, 12.48], [-5.78, -13.49, 15.2], [-7.71, -11.56, 15.2], [-7.71, -11.56, 17.93], [-5.78, -13.49, 17.93], [-5.78, -13.49, 20.7], [-7.71, -11.56, 20.62], [-7.71, -15.41, 23.25], [-5.79, -13.49, 23.44], [-3.85, -11.57, 7.16], [-9.63, -13.5, 6.95], [-9.64, -13.49, 9.68], [-3.86, -11.57, 9.79], [-3.85, -11.56, 12.48], [-9.64, -13.49, 12.48], [-9.64, -13.49, 15.2], [-3.85, -11.56, 15.2], [-3.85, -11.56, 17.93], [-9.64, -13.49, 17.93], [-9.65, -13.49, 20.7], [-3.86, -11.56, 20.64], [-7.71, -0.0, 23.29], [-9.64, -13.48, 23.43], [-5.13, -5.2, 53.64], [-6.42, -7.4, 51.94], [-7.71, -5.2, 50.14], [-5.16, -9.61, 48.37], [-6.45, -7.4, 46.67], [-7.72, -5.21, 43.62], [-5.16, -9.61, 41.92], [-6.44, -7.41, 40.12], [-7.73, -5.2, 38.33], [-9.02, -7.4, 36.63], [-6.43, -7.41, 33.57], [-7.72, -5.2, 31.87], [-5.19, -5.19, 30.07], [-6.42, -7.42, 28.3], [-7.73, -5.17, 26.6], [-8.98, -7.41, 53.64], [-2.57, -9.61, 51.94], [-3.86, -7.4, 50.14], [-9.01, -11.81, 48.37], [-2.6, -9.61, 46.67], [-3.86, -7.41, 43.62], [-9.01, -11.81, 41.92], [-2.58, -9.61, 40.12], [-3.87, -7.4, 38.33], [-5.17, -9.61, 36.63], [-2.58, -9.61, 33.57], [-3.87, -7.41, 31.87], [-8.98, -7.42, 30.08], [-2.55, -9.61, 28.27], [-3.86, -7.43, 26.59], [-8.98, -11.81, 53.64], [-10.28, -14.01, 51.94], [-3.86, -11.81, 50.14], [-5.16, -0.8, 48.37], [-10.31, -14.01, 46.67], [-3.86, -11.81, 43.62], [-5.16, -0.8, 41.92], [-10.29, -14.01, 40.12], [-3.87, -11.81, 38.33], [-5.17, -14.01, 36.63], [-10.29, -14.02, 33.57], [-3.87, -11.81, 31.87], [-8.98, -11.81, 30.08], [-10.26, -14.04, 28.28], [-3.86, -11.8, 26.59], [-5.13, -9.61, 53.64], [-6.42, -11.81, 51.94], [-7.71, -9.61, 50.14], [-5.16, -14.01, 48.37], [-6.45, -11.81, 46.67], [-7.72, -9.61, 43.62], [-5.16, -14.01, 41.92], [-6.44, -11.81, 40.12], [-7.73, -9.61, 38.33], [-9.02, -11.81, 36.63], [-6.43, -11.81, 33.57], [-7.72, -9.61, 31.87], [-5.2, -9.61, 30.06], [-6.42, -11.8, 28.3], [-7.74, -9.61, 26.61], [-5.13, -0.8, 53.64], [-6.42, -3.0, 51.94], [-7.71, -0.8, 50.14], [-5.16, -5.2, 48.37], [-6.45, -3.0, 46.67], [-7.72, -0.8, 43.62], [-5.16, -5.2, 41.92], [-6.44, -3.0, 40.12], [-7.73, -0.8, 38.33], [-1.31, -3.0, 36.63], [-6.43, -3.0, 33.57], [-7.72, -0.8, 31.87], [-5.15, -0.78, 30.08], [-6.41, -3.03, 28.29], [-7.72, -0.76, 26.59], [-5.13, -14.01, 53.64], [-2.57, -0.8, 51.94], [-7.71, -14.01, 50.14], [-1.3, -3.0, 48.37], [-2.6, -0.8, 46.67], [-7.72, -14.02, 43.62], [-1.3, -3.0, 41.92], [-2.58, -0.8, 40.12], [-7.73, -14.01, 38.33], [-5.17, -0.8, 36.63], [-2.58, -0.8, 33.57], [-7.72, -14.01, 31.87], [-5.19, -14.03, 30.07], [-2.56, -0.77, 28.29], [-7.73, -14.05, 26.6], [-1.27, -3.0, 53.64], [-2.57, -5.2, 51.94], [-3.86, -3.0, 50.14], [-9.01, -7.4, 48.37], [-2.6, -5.2, 46.67], [-3.86, -3.0, 43.62], [-9.01, -7.41, 41.92], [-2.58, -5.2, 40.12], [-3.87, -3.0, 38.33], [-5.17, -5.2, 36.63], [-2.58, -5.21, 33.57], [-3.87, -3.0, 31.87], [-1.3, -3.02, 30.08], [-2.55, -5.18, 28.28], [-3.87, -3.05, 26.59]], "largest_force_eV_per_A": 0.022}, "notes_on_the_results": {"warnings": ["Spin–orbit coupling may close or invert Bi₂Te₂Se's gap, so its edges may be out by a few tenths of an eV.", "The comparison with measurements had no search of the whole zone, and took every spin–orbit shift from r²SCAN, so it doesn't test how the edges of Bi₂Te₂Se are found here."]}, "run_times": ["structure search with the learned potential PET-MAD and D3 (217 atoms): 159 s on 16 vCPUs (AMD EPYC).", "r²SCAN+rVV10 potentials and edges of a bulk crystal in our DFT code, 2 runs (2 to 5 atoms): 5 to 8 s each on 16 vCPUs (AMD EPYC).", "HSE06 band edges of a bulk crystal in our DFT code, 2 runs (2 to 5 atoms): 6 to 10 s each on 16 vCPUs (AMD EPYC).", "r²SCAN+rVV10 relaxation of a slab in our DFT code, 3 runs (105 to 217 atoms): 101 to 1,093 s each on 16 vCPUs (AMD EPYC, Intel Xeon).", "r²SCAN+rVV10 single point of a slab in our DFT code, 3 runs (105 to 217 atoms): 119 to 881 s each on 16 vCPUs (AMD EPYC, Intel Xeon).", "HSE06 band edges of MgSe, at listed points and over the zone, in our DFT code (2 atoms): 5 s on 16 vCPUs (AMD EPYC).", "HSE06 band edges of Bi₂Te₂Se, at listed points and over the zone, in our DFT code (5 atoms): 17 s on 16 vCPUs (Intel Xeon).", "HSE06 band edges of Bi₂Te₂Se over the zone, without and with spin–orbit coupling, each started from r²SCAN, in our DFT code (5 atoms): 172 s on 16 vCPUs (Intel Xeon)."]}